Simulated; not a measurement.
{"material": "I4/mmm WSi₂(101) on Cmcm BaPdS₂(110)", "family": "metals on semiconductors and insulators", "design": {"substrate": "BaPdS2", "film": "WSi2", "fit": 1}, "method": "One abrupt interface between two stoichiometric slabs in vacuum, at 0 K, with the film strained to the substrate. Indices are on the axes of each space group's standard setting. Each crystal was relaxed beforehand in r²SCAN+rVV10 in VASP. The learned potential PET-MAD ranked its faces and endings, and with D3 chose the arrangement, and but for magnetic metals and some other magnets set the film's thinning and inner displacements and each slab's far face, which DFT holds as they are. r²SCAN+rVV10 in our DFT code (PAW, 480 eV, dipole correction) relaxed up to 6 Å on each side of the interface, and the same atoms of each slab alone, for up to three pairs of endings. The values are those of the pair with the highest work of separation less the cost of its two cuts, which is the potential's less what the bare slabs gain in DFT. Band edges are those of the unstrained bulk crystals in HSE06, plus any spin–orbit shift from r²SCAN in VASP, lined up by the atoms' potentials in each slab's middle, and followed to the interface along any field there.", "check_against_measurements": {"summary": "The barriers were compared with published measurements on 249 pairs, whatever face was measured and with a pair's two barriers related by its measured gap, and were 0.45 eV off for electrons and 0.53 for holes (root mean square), with the largest misses on wide gaps. Their differences between two substrates under one metal beat predicting none, though for electrons only narrowly without the gaps of over 5 eV, but those between two metals on one substrate didn't: they were 0.44 eV off against 0.38, though 70% of those measured at 0.2 eV or more had the right sign. The works were compared with those of 62 pairs, mostly from liquid drops on ceramics or glass and then raised by 28% (the median by which the solid metals' calculated surface energies exceed their liquids' measured surface tensions), and were 0.76 J/m² too high on average, most of all on nitrides, SiC and diamond, and their differences were worse than predicting none (1.04 against 0.54 J/m²). The dipole is unchecked. Where two metals' barriers were calculated to differ by 0.65 eV or more, the measured difference was typically a third of that, so a ranking of metals is the calculation's, and may not hold in real contacts. The 25 electron barriers that were calculated at 0.6 eV or less, with 1.5 eV or more for holes, were 0.5 eV too low on average. About a fifth of the library was added after this comparison: most of its magnets, ordered alloys and semimetals, every crystal of over 24 atoms, and those with Pr, Nd or a noble gas. Eleven electron barriers with those metals, seven of them Cr's, were then 0.77 eV off, or 0.43 without Cr on BN, which was 2.2 eV too low. Three more were stopped unfinished.", "properties": {"electron barrier": {"bar": "missed, with an error in a change of substrate of 0.63 eV, against a bar of 0.40 and 1.31 for predicting no change", "least_change_taken_as_resolved": "0.65 eV"}, "hole barrier": {"bar": "missed, with an error in a change of substrate of 0.80 eV, against a bar of 0.40 and 1.71 for predicting no change", "least_change_taken_as_resolved": "0.8 eV"}}, "failed": {"a barrier's change between two metals on one substrate": "an error of 0.44 eV, against a bar of 0.40 and 0.38 for predicting no change", "work of separation": "an error in a change of 1.04 J/m², against a bar of 0.45 and 0.54 for predicting no change"}}, "known_limit": "Against measurements of liquid metals on crystals with a gap, this method's works of separation did worse than predicting no change. They are those of ideal, clean faces, and can be many times the measured ones, above all on diamond, SiC and nitrides.", "warnings": ["Nothing tests how far the two crystals would react in time, or whether this interface could be grown. Other faces, endings or oxygen contents can give very different values."], "substrate": {"formula": "BaPdS2", "space_group": "Cmcm", "lattice_lengths_A": [6.777, 10.667, 5.605], "face": "(110)", "cells_in_the_ending": 1, "outer_planes_before_relaxing": "BaS, S at 1.2 Å, Pd₂ at 2.0 Å, S at 2.8 Å", "on_the_relaxed_bare_face": "each element's outermost atom lies at a depth of 0.0 Å for S, 0.2 Å for Ba and 1.9 Å for Pd", "hse06_gap_eV": 1.2, "r2scan_rvv10_gap_without_spin_orbit_coupling_eV": 0.33, "spin_orbit_coupling_included": true, "bare_ionisation_energy_eV": 4.14, "bare_electron_affinity_eV": 2.94}, "film": {"formula": "WSi2", "space_group": "I4/mmm", "lattice_lengths_A": [3.204, 3.204, 7.795], "face": "(101)", "cells_in_the_ending": 1, "outer_planes_before_relaxing": "Si, W at 1.0 Å, Si at 2.0 Å, Si at 3.0 Å", "on_the_relaxed_bare_face": "each element's outermost atom lies at a depth of 0.0 Å for Si and 1.0 Å for W", "note": "The lattice lengths are the unstrained crystal's, and the bare levels the strained film's.", "bare_work_function_eV": 5.19}, "fit": "8 cells of WSi₂(101) on 3 of BaPdS₂(110), with [1-3-1] along [1-10], in 106.2 Å² and 192 atoms; the film is strained by −0.4% and −1.2% in the plane and +0.6% along its normal", "values": {"electron_barrier_eV": 0.28, "hole_barrier_eV": 0.92, "work_of_separation_J_per_m2": 0.73, "shortest_distance_across_A": 2.24, "interface_dipole_eV": 1.97}, "standard_errors": {}, "definitions": {"electron_barrier_eV": "The substrate's conduction edge less the Fermi level.", "hole_barrier_eV": "The Fermi level less the substrate's valence edge.", "work_of_separation_J_per_m2": "The energy to part the interface into two relaxed slabs, with the film still strained.", "shortest_distance_across_A": "The shortest distance between an atom of the substrate and one of the film.", "interface_dipole_eV": "How far joining raises the film's levels against the substrate's, from where a common vacuum level puts them."}, "search": ["the learned potential PET-MAD, with D3's dispersion, relaxed 32 placings, and has a work of separation of 0.87 J/m² for this one", "BaPdS₂ ends, before relaxing and in one cell of its face, in BaS, S at 1.2 Å, Pd₂ at 2.0 Å, S at 2.8 Å", "WSi₂ ends, before relaxing and in one cell of its face, in Si, W at 1.0 Å, Si at 2.0 Å, Si at 3.0 Å"], "other_endings": [], "bonding": "shortest distance across 2.24 Å (Si–S, the film's atom first); contacts within 1.17 times their covalent radii and 0.7 Å of both atoms' shortest: Si–S 2.8 per nm² at 2.24–2.43 Å, Si–Ba 4.7 per nm² at 3.37–3.60 Å, W–Ba 3.8 per nm² at 3.59–3.91 Å", "structure": {"cell_A": [[0.0, 6.319, 0.0], [-16.814, 0.0, 0.0], [0.0, 0.0, 48.0]], "symbols": "Ba S S Pd Pd S S Ba Ba S S Pd Pd S S Ba Ba S S Pd Pd S S Ba Ba S S Pd Pd S S Ba Ba S S Pd Pd S S Ba Ba S S Pd Pd S S Ba Ba S S Pd Pd S S Ba Ba S S Pd Pd S S Ba Ba S S Pd Pd S S Ba Ba S S Pd Pd S S Ba Ba S S Pd Pd S S Ba Ba S S Pd Pd S S Ba Si W Si Si W Si Si W Si Si W Si Si W Si Si W Si Si W Si Si W Si Si W Si Si W Si Si W Si Si W Si Si W Si Si W Si Si W Si Si W Si Si W Si Si W Si Si W Si Si W Si Si W Si Si W Si Si W Si Si W Si Si W Si Si W Si Si W Si Si W Si Si W Si Si W Si Si W Si Si W Si", "substrate_atoms": 96, "positions_from_the_learned_potential_A": [[-7.0, 1.13, 7.25], [-7.01, 4.35, 7.04], [-9.81, 6.27, 8.07], [-8.41, 4.51, 8.92], [-11.2, 4.5, 8.92], [-7.0, 2.8, 9.79], [-9.81, 4.59, 10.87], [-9.81, 1.38, 10.97], [-7.01, 4.12, 12.68], [-7.01, 0.94, 12.77], [-9.81, 2.68, 13.87], [-8.41, 0.95, 14.68], [-11.21, 0.95, 14.68], [-7.01, 5.54, 15.49], [-9.81, 0.96, 16.59], [-9.81, 4.1, 16.68], [-7.01, 0.49, 18.4], [-7.01, 3.63, 18.49], [-9.81, 5.36, 19.59], [-8.41, 3.63, 20.4], [-11.21, 3.63, 20.4], [-7.01, 1.9, 21.21], [-9.81, 3.64, 22.31], [-9.81, 0.46, 22.4], [-7.0, 3.19, 24.11], [-6.97, 6.31, 24.3], [-9.8, 1.81, 25.23], [-8.37, 0.18, 26.21], [-11.24, 0.15, 26.19], [-7.03, 4.71, 27.1], [-9.79, 0.59, 28.04], [-9.85, 3.68, 27.7], [-1.4, 1.13, 7.25], [-1.4, 4.35, 7.04], [-4.2, 6.27, 8.07], [-2.81, 4.51, 8.92], [-5.59, 4.5, 8.92], [-1.4, 2.8, 9.79], [-4.2, 4.59, 10.87], [-4.2, 1.38, 10.97], [-1.4, 4.12, 12.68], [-1.4, 0.94, 12.77], [-4.2, 2.68, 13.87], [-2.8, 0.95, 14.68], [-5.6, 0.95, 14.68], [-1.4, 5.54, 15.49], [-4.2, 0.96, 16.59], [-4.2, 4.1, 16.68], [-1.4, 0.49, 18.4], [-1.4, 3.63, 18.49], [-4.2, 5.36, 19.59], [-2.8, 3.63, 20.4], [-5.6, 3.63, 20.4], [-1.4, 1.9, 21.21], [-4.2, 3.64, 22.31], [-4.2, 0.46, 22.4], [-1.41, 3.19, 24.07], [-1.41, 6.31, 24.18], [-4.22, 1.76, 25.27], [-2.79, 0.08, 26.16], [-5.58, 0.06, 26.25], [-1.42, 4.62, 26.95], [-4.05, 0.31, 28.14], [-4.19, 3.5, 27.74], [-12.61, 1.13, 7.25], [-12.61, 4.35, 7.04], [-15.41, 6.27, 8.07], [-14.02, 4.51, 8.92], [-16.8, 4.5, 8.92], [-12.61, 2.8, 9.79], [-15.41, 4.59, 10.87], [-15.41, 1.38, 10.97], [-12.61, 4.12, 12.68], [-12.61, 0.94, 12.77], [-15.41, 2.68, 13.87], [-14.01, 0.95, 14.68], [0.0, 0.95, 14.68], [-12.61, 5.54, 15.49], [-15.41, 0.96, 16.59], [-15.41, 4.1, 16.68], [-12.61, 0.49, 18.4], [-12.61, 3.63, 18.49], [-15.41, 5.36, 19.59], [-14.01, 3.63, 20.4], [0.0, 3.63, 20.4], [-12.61, 1.9, 21.21], [-15.41, 3.64, 22.31], [-15.41, 0.46, 22.4], [-12.65, 3.22, 24.1], [-12.62, 0.03, 24.25], [-15.46, 1.78, 25.23], [-14.04, 0.15, 26.19], [-0.04, 0.06, 26.13], [-12.67, 4.75, 27.07], [-15.51, 0.14, 28.05], [-15.45, 3.37, 27.79], [-0.21, 4.17, 40.96], [-2.04, 2.57, 39.99], [-1.75, 4.94, 39.1], [-16.16, 4.94, 38.1], [-1.16, 3.35, 37.07], [-0.86, 5.72, 36.1], [-2.65, 4.15, 35.1], [-0.25, 4.15, 34.13], [-2.06, 2.56, 33.11], [-1.74, 4.92, 32.1], [-1.46, 0.98, 31.21], [-1.22, 3.33, 30.22], [-2.32, 0.22, 40.96], [-4.14, 4.94, 39.99], [-3.85, 0.99, 39.1], [-1.45, 0.99, 38.1], [-3.26, 5.72, 37.07], [-2.96, 1.77, 36.1], [-4.75, 0.19, 35.1], [-2.36, 0.2, 34.13], [-4.16, 4.93, 33.11], [-3.85, 0.98, 32.1], [-3.57, 3.35, 31.22], [-3.31, 5.71, 30.19], [-6.52, 4.96, 40.96], [-8.34, 3.36, 39.99], [-8.05, 5.73, 39.1], [-5.65, 5.73, 38.1], [-7.46, 4.14, 37.07], [-7.17, 0.19, 36.1], [-8.96, 4.93, 35.11], [-6.56, 4.93, 34.14], [-8.36, 3.34, 33.12], [-8.06, 5.71, 32.12], [-7.76, 1.76, 31.21], [-7.48, 4.11, 30.25], [-4.42, 2.59, 40.96], [-6.24, 1.0, 39.99], [-5.95, 3.36, 39.1], [-3.55, 3.36, 38.1], [-5.36, 1.77, 37.07], [-5.06, 4.14, 36.1], [-6.85, 2.56, 35.11], [-4.46, 2.56, 34.14], [-6.26, 0.98, 33.11], [-5.96, 3.34, 32.13], [-5.68, 5.7, 31.24], [-5.4, 1.72, 30.29], [-8.62, 1.01, 40.96], [-10.44, 5.73, 39.99], [-10.15, 1.78, 39.1], [-7.75, 1.78, 38.1], [-9.56, 0.19, 37.07], [-9.27, 2.56, 36.1], [-11.06, 0.98, 35.11], [-8.66, 0.98, 34.13], [-10.46, 5.71, 33.11], [-10.17, 1.75, 32.09], [-9.87, 4.11, 31.23], [-9.61, 0.08, 30.19], [-12.82, 5.75, 40.96], [-14.65, 4.15, 39.99], [-14.36, 0.2, 39.1], [-11.96, 0.2, 38.1], [-13.77, 4.93, 37.07], [-13.47, 0.98, 36.1], [-15.26, 5.72, 35.1], [-12.86, 5.72, 34.14], [-14.67, 4.14, 33.11], [-14.37, 0.18, 32.1], [-14.08, 2.55, 31.23], [-13.72, 4.87, 30.27], [-10.72, 3.38, 40.96], [-12.54, 1.78, 39.99], [-12.26, 4.15, 39.1], [-9.86, 4.15, 38.1], [-11.66, 2.56, 37.07], [-11.37, 4.93, 36.1], [-13.16, 3.35, 35.11], [-10.76, 3.35, 34.15], [-12.57, 1.77, 33.12], [-12.25, 4.12, 32.14], [-11.98, 0.18, 31.25], [-11.74, 2.53, 30.28], [-14.93, 1.8, 40.96], [-16.75, 0.21, 39.99], [-16.46, 2.57, 39.1], [-14.06, 2.57, 38.1], [-15.87, 0.98, 37.07], [-15.57, 3.35, 36.1], [-0.55, 1.77, 35.1], [-14.97, 1.77, 34.13], [-16.77, 0.19, 33.1], [-16.49, 2.57, 32.12], [-16.18, 4.92, 31.22], [-15.9, 0.96, 30.21]], "relaxed_positions_A": [[-7.0, 1.13, 7.25], [-7.01, 4.35, 7.04], [-9.81, 6.27, 8.07], [-8.41, 4.51, 8.92], [-11.2, 4.5, 8.92], [-7.0, 2.8, 9.79], [-9.81, 4.59, 10.87], [-9.81, 1.38, 10.97], [-7.01, 4.12, 12.68], [-7.01, 0.94, 12.77], [-9.81, 2.68, 13.87], [-8.41, 0.95, 14.68], [-11.21, 0.95, 14.68], [-7.01, 5.54, 15.49], [-9.81, 0.96, 16.59], [-9.81, 4.1, 16.68], [-7.01, 0.49, 18.4], [-7.01, 3.63, 18.49], [-9.81, 5.36, 19.59], [-8.41, 3.63, 20.4], [-11.21, 3.63, 20.4], [-7.01, 1.9, 21.21], [-9.81, 3.64, 22.31], [-9.81, 0.46, 22.4], [-6.99, 3.18, 24.14], [-6.94, 6.3, 24.29], [-9.78, 1.8, 25.23], [-8.35, 0.16, 26.2], [-11.21, 0.14, 26.15], [-7.01, 4.72, 27.11], [-9.78, 0.55, 28.03], [-9.83, 3.66, 27.7], [-1.4, 1.13, 7.25], [-1.4, 4.35, 7.04], [-4.2, 6.27, 8.07], [-2.81, 4.51, 8.92], [-5.59, 4.5, 8.92], [-1.4, 2.8, 9.79], [-4.2, 4.59, 10.87], [-4.2, 1.38, 10.97], [-1.4, 4.12, 12.68], [-1.4, 0.94, 12.77], [-4.2, 2.68, 13.87], [-2.8, 0.95, 14.68], [-5.6, 0.95, 14.68], [-1.4, 5.54, 15.49], [-4.2, 0.96, 16.59], [-4.2, 4.1, 16.68], [-1.4, 0.49, 18.4], [-1.4, 3.63, 18.49], [-4.2, 5.36, 19.59], [-2.8, 3.63, 20.4], [-5.6, 3.63, 20.4], [-1.4, 1.9, 21.21], [-4.2, 3.64, 22.31], [-4.2, 0.46, 22.4], [-1.4, 3.17, 24.08], [-1.39, 6.29, 24.14], [-4.21, 1.73, 25.26], [-2.77, 0.02, 26.1], [-5.56, 0.04, 26.25], [-1.39, 4.61, 26.91], [-3.99, 0.25, 28.1], [-4.16, 3.46, 27.74], [-12.61, 1.13, 7.25], [-12.61, 4.35, 7.04], [-15.41, 6.27, 8.07], [-14.02, 4.51, 8.92], [-16.8, 4.5, 8.92], [-12.61, 2.8, 9.79], [-15.41, 4.59, 10.87], [-15.41, 1.38, 10.97], [-12.61, 4.12, 12.68], [-12.61, 0.94, 12.77], [-15.41, 2.68, 13.87], [-14.01, 0.95, 14.68], [0.0, 0.95, 14.68], [-12.61, 5.54, 15.49], [-15.41, 0.96, 16.59], [-15.41, 4.1, 16.68], [-12.61, 0.49, 18.4], [-12.61, 3.63, 18.49], [-15.41, 5.36, 19.59], [-14.01, 3.63, 20.4], [0.0, 3.63, 20.4], [-12.61, 1.9, 21.21], [-15.41, 3.64, 22.31], [-15.41, 0.46, 22.4], [-12.64, 3.22, 24.1], [-12.58, 0.03, 24.21], [-15.44, 1.78, 25.21], [-14.0, 0.12, 26.11], [-0.02, 0.05, 26.1], [-12.64, 4.73, 26.98], [-15.47, 0.14, 27.98], [-15.43, 3.36, 27.8], [-0.22, 4.17, 41.04], [-2.04, 2.57, 40.08], [-1.75, 4.94, 39.18], [-16.17, 4.94, 38.18], [-1.16, 3.35, 37.15], [-0.87, 5.72, 36.19], [-2.67, 4.14, 35.18], [-0.26, 4.15, 34.2], [-2.07, 2.57, 33.18], [-1.77, 4.94, 32.16], [-1.48, 0.98, 31.25], [-1.21, 3.33, 30.29], [-2.32, 0.22, 41.04], [-4.14, 4.94, 40.08], [-3.86, 0.99, 39.18], [-1.46, 0.99, 38.18], [-3.26, 5.72, 37.15], [-2.97, 1.77, 36.19], [-4.77, 0.19, 35.18], [-2.37, 0.2, 34.2], [-4.16, 4.94, 33.18], [-3.86, 0.98, 32.13], [-3.6, 3.35, 31.28], [-3.32, 5.69, 30.22], [-6.53, 4.96, 41.04], [-8.35, 3.36, 40.08], [-8.06, 5.73, 39.18], [-5.66, 5.73, 38.18], [-7.47, 4.14, 37.15], [-7.17, 0.19, 36.19], [-8.97, 4.93, 35.18], [-6.57, 4.93, 34.2], [-8.37, 3.35, 33.19], [-8.09, 5.71, 32.16], [-7.79, 1.74, 31.27], [-7.51, 4.09, 30.32], [-4.42, 2.59, 41.04], [-6.25, 0.99, 40.08], [-5.96, 3.36, 39.18], [-3.56, 3.36, 38.18], [-5.37, 1.77, 37.15], [-5.07, 4.14, 36.19], [-6.87, 2.56, 35.18], [-4.47, 2.56, 34.2], [-6.27, 0.99, 33.19], [-5.97, 3.36, 32.19], [-5.7, 5.71, 31.28], [-5.44, 1.76, 30.35], [-8.63, 1.01, 41.04], [-10.45, 5.73, 40.08], [-10.16, 1.78, 39.18], [-7.76, 1.78, 38.18], [-9.57, 0.19, 37.15], [-9.27, 2.56, 36.19], [-11.07, 0.98, 35.18], [-8.67, 0.98, 34.2], [-10.47, 5.72, 33.18], [-10.17, 1.75, 32.15], [-9.9, 4.1, 31.3], [-9.67, 0.07, 30.22], [-12.83, 5.75, 41.04], [-14.65, 4.15, 40.08], [-14.36, 0.2, 39.18], [-11.96, 0.2, 38.18], [-13.77, 4.93, 37.15], [-13.48, 0.98, 36.19], [-15.28, 5.72, 35.18], [-12.87, 5.72, 34.21], [-14.67, 4.15, 33.19], [-14.39, 0.19, 32.16], [-14.1, 2.54, 31.29], [-13.76, 4.87, 30.35], [-10.73, 3.38, 41.04], [-12.55, 1.78, 40.08], [-12.26, 4.15, 39.18], [-9.86, 4.15, 38.18], [-11.67, 2.56, 37.15], [-11.38, 4.93, 36.19], [-13.18, 3.35, 35.18], [-10.77, 3.35, 34.21], [-12.58, 1.77, 33.2], [-12.27, 4.13, 32.2], [-12.01, 0.17, 31.3], [-11.74, 2.53, 30.35], [-14.93, 1.8, 41.04], [-16.76, 0.21, 40.08], [-16.47, 2.57, 39.18], [-14.07, 2.57, 38.18], [-15.88, 0.98, 37.15], [-15.58, 3.35, 36.19], [-0.57, 1.77, 35.18], [-14.98, 1.77, 34.21], [-16.78, 0.21, 33.18], [-16.48, 2.57, 32.16], [-16.2, 4.92, 31.3], [-15.91, 0.93, 30.24]], "largest_force_eV_per_A": 0.039}, "run_times": ["structure search with the learned potential PET-MAD and D3 (192 atoms): 311 s on 16 vCPUs (AMD EPYC).", "r²SCAN+rVV10 potentials and edges of a bulk crystal in our DFT code (8 atoms): 9 s on 16 vCPUs (Intel Xeon).", "HSE06 band edges of a bulk crystal in our DFT code (8 atoms): 12 s on 16 vCPUs (AMD EPYC).", "r²SCAN+rVV10 relaxation of a slab in our DFT code, 3 runs (96 to 192 atoms): 158 to 860 s each on 16 vCPUs (AMD EPYC, Intel Xeon).", "r²SCAN+rVV10 single point of a slab in our DFT code (192 atoms): 218 s on 60 vCPUs (Intel Xeon).", "r²SCAN+rVV10 single point of a slab in our DFT code, 2 runs (96 atoms): 64 to 104 s each on 16 vCPUs (AMD EPYC)."]}